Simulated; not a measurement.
{"series": "Wet etching of Si(OH)₃–F, with 6 further water molecules", "what_changes": "the etchant", "about": "These values are gathered from the members' own records, and the series may have further members that aren't given here. A pair of members is compared in the methods that have both. The methods disagree on it if two put it in opposite orders, each by more than any stated margin, and it's otherwise too close to tell if one is within that margin. Signs are counted likewise. A percentage is null where the mean size is within the margin. Agreement between methods doesn't show that they're right.", "quantities": [{"quantity": "the free-energy barrier at 25 °C, in kJ/mol, as the largest rise from the separate reactants, their complex or an intermediate", "methods_and_checks": ["Each cluster is a free molecule, whose name gives the bond that breaks after a dash, or as atoms 1 and 2 of its SMILES, and one step's rate isn't a film's etch rate. The functionals' values are def2-TZVPD single points by PySCF 2.15.1, in SMD water unless another continuum is named, on B3LYP-D4's structures, which a learned potential proposed, and with B3LYP-D4's vibrations. Any CCSD(T) is Psi4 1.11's DLPNO, with MP2's correction to the basis limit and ωB97M-V's solvation. The separate reactants are the cluster alone, and the etchant with its waters, each at 1 mol/L but for water, which is pure. Every method's barrier is along the path whose top is the lowest found by ωB97M-V, though it may start from a minimum beside that path, and every method's highest free energy is on that same path, which needn't be the lowest by the other methods. These calculations missed their check against measurements. ωB97M-V's barriers are 13 kJ/mol (17%) off on average for molecules in water, and order 49 of 53 clearly different pairs rightly, but its differences are about as far off as the measured ones are large. Against films' etch rates it's 27 kJ/mol (30%) off for Si, Ge and their compounds, and 44 (54%) too low for metals' oxides. It orders only 24 of 35 clear pairs of films rightly, and wrongly makes nitride faster than silica in dilute HF, and Ge slower than Si in H₂O₂.", {"for": ["OH⁻", "H₃O⁺ (hydrolysis)"], "about": "Water's own path also runs in such a bath, so a barrier above water's doesn't mean that this etchant slows the step."}, {"for": ["H₃O⁺ (hydrolysis)"], "about": "H₃O⁺ has to stay beside the bond, and one of its own few waters attacks, so its barrier is probably higher than in a bath. "}], "members": [{"member": "water", "note": "Associative.", "ωB97M-V": 67.9, "PBE0-D3(BJ)": 65.0, "r²SCAN-D4": 60.1, "LC-ωPBE-D3(BJ)": 64.4, "ωB97M-V in C-PCM": 72.8}, {"member": "OH⁻", "note": "Associative.", "ωB97M-V": 58.7, "PBE0-D3(BJ)": 59.8, "r²SCAN-D4": 54.1, "ωB97M-V in C-PCM": 53.6}, {"member": "H₃O⁺ (hydrolysis)", "note": "Associative.", "PBE0-D3(BJ)": 74.8, "r²SCAN-D4": 66.8, "LC-ωPBE-D3(BJ)": 82.4, "ωB97M-V in C-PCM": 91.9}]}, {"quantity": "the path's highest free energy above the separate reactants at 25 °C, in kJ/mol", "methods_and_checks": ["Each cluster is a free molecule, whose name gives the bond that breaks after a dash, or as atoms 1 and 2 of its SMILES, and one step's rate isn't a film's etch rate. The functionals' values are def2-TZVPD single points by PySCF 2.15.1, in SMD water unless another continuum is named, on B3LYP-D4's structures, which a learned potential proposed, and with B3LYP-D4's vibrations. Any CCSD(T) is Psi4 1.11's DLPNO, with MP2's correction to the basis limit and ωB97M-V's solvation. The separate reactants are the cluster alone, and the etchant with its waters, each at 1 mol/L but for water, which is pure. Every method's barrier is along the path whose top is the lowest found by ωB97M-V, though it may start from a minimum beside that path, and every method's highest free energy is on that same path, which needn't be the lowest by the other methods. These calculations missed their check against measurements. ωB97M-V's barriers are 13 kJ/mol (17%) off on average for molecules in water, and order 49 of 53 clearly different pairs rightly, but its differences are about as far off as the measured ones are large. Against films' etch rates it's 27 kJ/mol (30%) off for Si, Ge and their compounds, and 44 (54%) too low for metals' oxides. It orders only 24 of 35 clear pairs of films rightly, and wrongly makes nitride faster than silica in dilute HF, and Ge slower than Si in H₂O₂.", {"for": ["OH⁻", "H₃O⁺ (hydrolysis)"], "about": "Water's own path also runs in such a bath, so a barrier above water's doesn't mean that this etchant slows the step."}, {"for": ["H₃O⁺ (hydrolysis)"], "about": "H₃O⁺ has to stay beside the bond, and one of its own few waters attacks, so its barrier is probably higher than in a bath. "}], "members": [{"member": "water", "ωB97M-V": 67.9, "PBE0-D3(BJ)": 60.4, "r²SCAN-D4": 54.3, "LC-ωPBE-D3(BJ)": 64.4, "ωB97M-V in C-PCM": 72.8}, {"member": "OH⁻", "PBE0-D3(BJ)": 30.7, "r²SCAN-D4": 23.5, "ωB97M-V in C-PCM": 22.2}, {"member": "H₃O⁺ (hydrolysis)", "PBE0-D3(BJ)": 74.8, "r²SCAN-D4": 66.8, "LC-ωPBE-D3(BJ)": 82.4, "ωB97M-V in C-PCM": 91.9}]}]}